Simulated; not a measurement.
{"material": "One layer of MoSe₂ on one polar layer of α-In₂Se₃-type Ga₂Se₃, in both of its polarities", "series": ["One layer of a semiconductor on one of α-In₂Se₃-type Ga₂Se₃: the semiconductor, and with it the polar layer's strain changes", "One layer of MoSe₂ on one polar layer: the polar layer, and with it that layer's strain changes"], "method": "Plane-wave PAW DFT in VASP, with static nuclei and a dipole correction, for a free-standing stack. It's relaxed in r²SCAN+rVV10 at 480 eV and 6×6 k-points, and again in each of rev-vdW-DF2 and optB86b-vdW, on that method's own lattice. The cell has 2×2 of the semiconductor, on its own lattice, over √3×√3 of the polar layer, which is strained to fit it. Their lattices are 30° apart. HSE06-D3(BJ) gives single points on the r²SCAN+rVV10 structures, at 350 eV and 3×3 k-points. Levels are generalised Kohn–Sham ones, on the mesh and the lines of symmetry, or for HSE06 on its mesh and at the main method's edges and valleys. Spin–orbit coupling is left out unless it's named, and starts with spin were tried in r²SCAN+rVV10. Each layer's type of structure is assumed, and it may never have been made in that form. In each polarity, every registry in which the layers share a threefold axis was roughly relaxed in rev-vdW-DF2, with the semiconductor as it is and turned by 60°, and all methods take the lowest. No lower symmetry was tried. The FFT grids are set by hand, so that compared runs share them, and VASP warns wherever one is under its accurate size.", "definitions": "The binding energy is against the layers alone on the same lattice, per area of one interface, and a spacing is between the facing planes of atoms. The potential's step is the electrostatic potential in the vacuum above less that below, and so is positive where the dipole points up. An electron's vacuum level is that much higher below than above. The polarisation is the dipole per area, which is ε₀ times the step. The moved electrons are those that cross the middle of a gap as the layers are put together. A layer's edge is its highest filled or lowest empty state that lies mostly on its atoms, and is null if under 70% of that state does, if it may be a nearly free state, if the filled and empty bands cross, or if none was among the calculated bands.", "known_errors": ["These junctions weren't checked against measurements. The polar layer's strain moves its band edges, and a real junction would have a moiré in its place.", "These methods' gaps, HSE06's included, are usually under a free layer's quasiparticle gap, so they can close the gap, and move charge across it, where a real junction wouldn't."], "layers_from_the_bottom": [{"layer": "α-In₂Se₃-type Ga₂Se₃", "structure": "of α-In₂Se₃'s type", "r²SCAN+rVV10": {"own_lattice_constant_A": 3.776, "strain_percent": 0.97, "size_of_its_own_step_V": 1.255}}, {"layer": "MoSe₂", "structure": "trigonal prismatic (H)", "r²SCAN+rVV10": {"own_lattice_constant_A": 3.302, "strain_percent": 0.0, "size_of_its_own_step_V": 0.0}}], "polarities": {"its dipole towards the semiconductor, which lies on its fourfold side": {"rev-vdW-DF2's_rough_energy_in_each_registry_meV_per_A2": [0.0, 0.04, 0.04], "binding_energy_meV_per_A2": {"r²SCAN+rVV10": 14.74}, "spacing_A": {"r²SCAN+rVV10": 3.55, "rev-vdW-DF2": 3.47, "optB86b-vdW": 3.47}, "potential's_step_V": {"r²SCAN+rVV10": 1.191, "rev-vdW-DF2": 1.03, "optB86b-vdW": 1.048, "HSE06-D3(BJ)": 1.259}, "electrons_moved_up_to_the_semiconductor_1e12_per_cm2": {"r²SCAN+rVV10": [1.51]}, "gap_eV": {"r²SCAN+rVV10": 1.256, "rev-vdW-DF2": 1.039, "rev-vdW-DF2 with spin–orbit coupling": 1.011, "optB86b-vdW": 1.065, "HSE06": 1.637}, "valence_and_conduction_edges_against_the_vacuum_above_eV": {"r²SCAN+rVV10": [-5.254, -3.999], "rev-vdW-DF2": [-5.137, -4.098], "rev-vdW-DF2 with spin–orbit coupling": [-5.126, -4.115], "optB86b-vdW": [-5.09, -4.024], "HSE06": [-5.44, -3.803]}, "their_places_in_the_common_cell's_folded_zone": {"r²SCAN+rVV10": ["0.50 of the way from Γ to K, with 100% and 0% on the layers from the bottom", "K, with 0% and 100% on the layers from the bottom"], "rev-vdW-DF2 with spin–orbit coupling": ["0.44 of the way from Γ to K, with 100% and 0% on the layers from the bottom", "0.25 of the way from M to K, with 82% and 18% on the layers from the bottom"], "HSE06": ["0.50 of the way from Γ to K, with 100% and 0% on the layers from the bottom", "K, with 0% and 100% on the layers from the bottom"]}, "alignment": {"r²SCAN+rVV10": "staggered, with the valence edge on the polar layer and the conduction edge on the semiconductor", "rev-vdW-DF2": "straddling, with the valence edge on the polar layer and the conduction edge on the polar layer", "rev-vdW-DF2 with spin–orbit coupling": "straddling, with the valence edge on the polar layer and the conduction edge on the polar layer", "optB86b-vdW": "straddling, with the valence edge on the polar layer and the conduction edge on the polar layer", "HSE06": "staggered, with the valence edge on the polar layer and the conduction edge on the semiconductor"}, "semiconductor's_valence_and_conduction_edges_over_the_polar_layer's_eV": {"r²SCAN+rVV10": [-0.329, null], "rev-vdW-DF2": [-0.402, null], "rev-vdW-DF2 with spin–orbit coupling": [-0.315, null], "optB86b-vdW": [-0.398, null], "HSE06": [-0.292, -0.237]}, "semiconductor's_edges_against_the_vacuum_below_the_polar_layer_eV": {"r²SCAN+rVV10": [-6.773, -5.189], "rev-vdW-DF2": [-6.568, null], "rev-vdW-DF2 with spin–orbit coupling": [-6.467, null], "optB86b-vdW": [-6.536, null], "HSE06": [-6.991, -5.062]}}, "its dipole away from the semiconductor, which lies on its sixfold side": {"rev-vdW-DF2's_rough_energy_in_each_registry_meV_per_A2": [0.0, 0.01, 0.03], "binding_energy_meV_per_A2": {"r²SCAN+rVV10": 15.62}, "spacing_A": {"r²SCAN+rVV10": 3.5, "rev-vdW-DF2": 3.39, "optB86b-vdW": 3.4}, "potential's_step_V": {"r²SCAN+rVV10": -1.225, "rev-vdW-DF2": -1.038, "optB86b-vdW": -1.049, "HSE06-D3(BJ)": -1.263}, "electrons_moved_up_to_the_semiconductor_1e12_per_cm2": {"r²SCAN+rVV10": [-0.77]}, "gap_eV": {"r²SCAN+rVV10": 0.626, "rev-vdW-DF2": 0.458, "optB86b-vdW": 0.468, "HSE06": 0.91}, "valence_and_conduction_edges_against_the_vacuum_above_eV": {"r²SCAN+rVV10": [-5.585, -4.959], "rev-vdW-DF2": [-5.544, -5.086], "optB86b-vdW": [-5.491, -5.023], "HSE06": [-5.734, -4.824]}, "their_places_in_the_common_cell's_folded_zone": {"r²SCAN+rVV10": ["K, with 0% and 100% on the layers from the bottom", "Γ, with 94% and 6% on the layers from the bottom"], "rev-vdW-DF2 with spin–orbit coupling": ["K, with 1% and 99% on the layers from the bottom", "Γ, with 90% and 10% on the layers from the bottom"], "HSE06": ["K, with 0% and 100% on the layers from the bottom", "Γ, with 96% and 4% on the layers from the bottom"]}, "alignment": {"r²SCAN+rVV10": "staggered, with the valence edge on the semiconductor and the conduction edge on the polar layer", "rev-vdW-DF2": "staggered, with the valence edge on the semiconductor and the conduction edge on the polar layer", "rev-vdW-DF2 with spin–orbit coupling": "staggered, with the valence edge on the semiconductor and the conduction edge on the polar layer", "optB86b-vdW": "staggered, with the valence edge on the semiconductor and the conduction edge on the polar layer", "HSE06": "staggered, with the valence edge on the semiconductor and the conduction edge on the polar layer"}, "semiconductor's_valence_and_conduction_edges_over_the_polar_layer's_eV": {"r²SCAN+rVV10": [0.847, 0.964], "rev-vdW-DF2": [null, 1.074], "rev-vdW-DF2 with spin–orbit coupling": [null, 1.053], "optB86b-vdW": [0.609, 1.071], "HSE06": [0.95, 1.02]}, "semiconductor's_edges_against_the_vacuum_below_the_polar_layer_eV": {"r²SCAN+rVV10": [-4.36, -2.77], "rev-vdW-DF2": [-4.506, -2.974], "rev-vdW-DF2 with spin–orbit coupling": [-4.415, -2.99], "optB86b-vdW": [-4.443, -2.903], "HSE06": [-4.471, -2.542]}}}, "changes_as_the_dipole_turns_towards_the_semiconductor": {"energy_meV_per_A2": {"r²SCAN+rVV10": 0.88, "rev-vdW-DF2": 1.19, "optB86b-vdW": 1.07, "HSE06-D3(BJ)": 1.43}, "methods_agree_on_the_lower_polarity": "yes", "potential's_step_V": {"r²SCAN+rVV10": 2.416, "rev-vdW-DF2": 2.067, "optB86b-vdW": 2.097, "HSE06-D3(BJ)": 2.522}, "mean_electrostatic_potential_at_the_semiconductor's_atoms_over_the_polar_layer's_V": {"r²SCAN+rVV10": 1.166, "rev-vdW-DF2": 0.975, "rev-vdW-DF2 with spin–orbit coupling": 0.969, "optB86b-vdW": 0.992, "HSE06": 1.231}, "semiconductor's_valence_edge_over_the_polar_layer's_eV": {"r²SCAN+rVV10": -1.175, "optB86b-vdW": -1.006, "HSE06": -1.242, "methods_agree_on_the_sign": "yes"}, "semiconductor's_conduction_edge_over_the_polar_layer's_eV": {"HSE06": -1.257}}, "r²SCAN+rVV10_structure_with_the_dipole_towards_the_semiconductor": {"cell_A": [[5.7196, -3.3022, 0.0], [5.7196, 3.3022, 0.0], [0.0, 0.0, 27.0]], "fractional_positions": {"Se": "0.6669 0.9998 0.2568; 0.0000 0.0000 0.3612; 0.6651 0.0014 0.4884; 0.9998 0.3333 0.2568; 0.3333 0.3333 0.3607; 0.0014 0.3335 0.4884; 0.3333 0.6669 0.2568; 0.6667 0.6667 0.3611; 0.3335 0.6651 0.4884; 0.8348 0.8318 0.6202; 0.8339 0.8327 0.7432; 0.8318 0.3334 0.6202; 0.8327 0.3334 0.7432; 0.3334 0.8348 0.6202; 0.3334 0.8339 0.7432; 0.3333 0.3333 0.6199; 0.3333 0.3333 0.7432", "Ga": "0.3333 0.0000 0.3020; 0.0000 0.0000 0.4473; 0.6666 0.3333 0.3020; 0.3333 0.3333 0.4467; 0.0000 0.6666 0.3020; 0.6667 0.6667 0.4473", "Mo": "0.0000 0.0000 0.6817; 0.0002 0.4992 0.6817; 0.5007 0.0002 0.6817; 0.4992 0.5007 0.6817"}}, "run_times": ["r²SCAN+rVV10 relaxation in VASP, 5 runs (3 to 5 atoms): 43 to 775 s each on 8 vCPUs (AMD EPYC).", "rev-vdW-DF2 relaxation in VASP, 3 runs (3 to 5 atoms): 75 to 254 s each on 8 vCPUs (AMD EPYC).", "rev-vdW-DF2 relaxation in VASP, 8 runs (27 atoms): 442 to 1,556 s each on 32 vCPUs (AMD EPYC, Intel Xeon).", "r²SCAN+rVV10 relaxation in VASP, 2 runs (27 atoms): 779 to 1,672 s each on 32 vCPUs (Intel Xeon).", "r²SCAN+rVV10 single point and bands in VASP, 2 runs (27 atoms): 1,672 to 1,995 s each on 32 vCPUs (AMD EPYC).", "r²SCAN+rVV10 single points in VASP (12 atoms): 1,750 s on 16 vCPUs (Intel Xeon).", "rev-vdW-DF2 single point and bands in VASP, 2 runs (27 atoms): 625 to 1,905 s each on 32 vCPUs (Intel Xeon).", "rev-vdW-DF2 single point and bands with spin–orbit coupling in VASP, 2 runs (27 atoms): 2,693 to 2,755 s each on 32 vCPUs (AMD EPYC, Intel Xeon).", "rev-vdW-DF2 single points in VASP (12 atoms): 364 s on 8 vCPUs (Intel Xeon).", "optB86b-vdW relaxation in VASP, 3 runs (3 to 5 atoms): 77 to 291 s each on 8 vCPUs (AMD EPYC).", "optB86b-vdW relaxation in VASP, 2 runs (27 atoms): 657 to 873 s each on 32 vCPUs (AMD EPYC).", "optB86b-vdW single point and bands in VASP, 2 runs (27 atoms): 565 to 583 s each on 32 vCPUs (AMD EPYC).", "optB86b-vdW single points in VASP (12 atoms): 369 s on 8 vCPUs (AMD EPYC).", "r²SCAN+rVV10 single points with spin in VASP, 2 runs (27 atoms): 1,575 to 2,578 s each on 32 vCPUs (AMD EPYC, Intel Xeon).", "r²SCAN+rVV10 single points of the layers, together and alone, in VASP, 2 runs (27 atoms): 644 to 1,165 s each on 32 vCPUs (AMD EPYC).", "HSE06-D3(BJ) single point in VASP, 2 runs (27 atoms): 1,463 to 1,762 s each on 32 vCPUs (AMD EPYC, Intel Xeon)."]}